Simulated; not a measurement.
{"title": "Ordered monolayers of R–SH (R = phenyl) on bare tetragonal W₂N(001), of the β-Mo₂N type, with an N-rich top layer", "method": "Plane-wave PAW DFT in VASP 6.6.1, at 0 K with no vibrations. rev-vdW-DF2 relaxed the structures, and r²SCAN+rVV10, optB88-vdW and BEEF-vdW are single points on those. The three vdW-DFs use VASP's recommended PAW datasets at 500 eV, and r²SCAN+rVV10 harder ones at 600 eV. The single points have real-space projectors, a dipole correction and on a metal a finer mesh of k-points than the relaxations. Smearing is Gaussian, of 0.15 eV on a metal and otherwise 0.03, and energies are extrapolated to none. At each density, rigid molecules with extended chains were packed from random starts, the learned potential PET-MAD-S with D3 relaxed and varied the best of those, and DFT relaxed the lowest few. The free molecule is the lowest of up to four conformers, with its chain extended. A further search started with a ring lying flat on the face, and kept only layers whose every molecule is bound to it.", "known_errors": "This kind of calculation missed our marks against measured monolayers, each of which was compared at its measured density, or else at the one with the lowest energy per molecule. For 33 layers the change of work function was off by 0.5 to 0.6 eV (69 to 87%, by the functional), mostly too negative, which is about as poor as guessing one value. Only 8 of those were measured from a clean face, and there rev-vdW-DF2 was off by 0.4 eV (56%). The tilts of 22 were off by 23° (109%), mostly too large. The thicknesses of 13 were off by 18%, and the densities of 18 by 19%, both mostly too small. The energies are unchecked. A second, harder search of 55 random layers found a packing over 0.1 eV lower for 3 of them, by up to 0.3 eV (16%). It moved their changes of work function, which depend strongly on the packing, by about 0.14 eV (12%) on average, and by up to 1.6 eV. Finer k-points moved 16 layers' energies by at most 0.02 eV (0.3% on average). The layer is a perfect crystal with at most three molecules in its cell, on a flat face. So small a cell can space the heads unevenly, which overstates a layer's crowding. A real layer has disordered chains, domains and pinholes, and may rebuild the face, as thiolates do on Cu, Ag and Au by binding adatoms. The search started from the stated form of the head, with acidic protons free to move, so another form may be lower. No barrier to forming the layer, or to its falling apart, was calculated. The energies leave out the entropy that a gas loses on binding, and any solvent, so they don't by themselves say which density forms. ", "face": {"name": "bare tetragonal W₂N(001), of the β-Mo₂N type, with an N-rich top layer", "made": "The slab was cut from the bulk crystal, with 4 atomic layers. The lowest 2 are held at the bulk's places. A wide search with a learned potential then found this form, in which the second layer's N have moved up into the top one. In rev-vdW-DF2, in our DFT code and a larger cell, it's 2.9 eV per nm² lower than the relaxed cut. It keeps the lattice constants of r²SCAN+rVV10, and was relaxed again in each layer's own cell.", "caveat": "This ordered crystal is a model of the cubic phase, whose N atoms are disordered. In r²SCAN+rVV10 this slab can have weak magnetic moments, which may be an artefact of the functional. The values here are with no spin. A layer may bind the face as it was cut so much more strongly as to undo this form, which the search didn't try."}, "molecule": {"formula": "C₆H₆S", "smiles": "Sc1ccccc1", "R": "phenyl"}, "equation": "R–SH → RS* + ½ H₂", "notation": "* marks what is on the face, and a negative energy is downhill from the clean face and the gas. A tilt is from the face's normal, and the thickness runs from the clean face's highest atom to each molecule's highest, both other than H, and is averaged over the cell's molecules. The change of work function is that of the vacuum level over the face, against that under the slab.", "layers": [{"molecules_per_nm²": 3.64, "area_per_molecule_Å²": 27.5, "molecules_in_the_cell": 2, "k_points": "5×7", "energy_of_the_equation_per_molecule_eV": {"rev-vdW-DF2": -2.03, "r²SCAN+rVV10": -2.2, "optB88-vdW": -2.16, "BEEF-vdW": -1.56}, "energy_per_area_in_rev-vdW-DF2_eV_per_nm²": -7.4, "change_of_work_function_eV": {"rev-vdW-DF2": 0.0, "r²SCAN+rVV10": 0.22, "optB88-vdW": 0.06, "BEEF-vdW": 0.15}, "work_function_of_the_clean_slab_eV": {"rev-vdW-DF2": 4.01, "r²SCAN+rVV10": 3.65, "optB88-vdW": 4.02, "BEEF-vdW": 3.97}, "tilt_of_each_tail_degrees": [41, 56], "thickness_Å": 4.9, "each_molecule's_bonds_to_the_face_Å": ["S–W 2.46", "S–W 2.56, S–W 2.57"], "packings_relaxed_with_the_potential": 61, "DFT's_other_packings_above_it_eV_per_molecule": [0.01, 0.15]}], "structure_of_one_layer": {"molecules_per_nm²": 3.64, "cell_Å": [[-3.026, 9.077, 0.0], [-6.051, 0.0, 0.0], [0.0, 0.0, 30.0]], "atoms_Å": ["W -6.05 3.03 1.00 held", "N -1.51 1.51 1.14 held", "W 0.00 0.00 1.29 held", "W -4.54 1.51 2.96 held", "N -3.03 0.00 3.10 held", "W -7.56 7.56 3.25 held", "W -6.03 0.02 5.12", "W -3.03 6.04 5.16", "W -7.56 7.39 7.07", "W -4.55 7.74 6.97", "N -2.97 3.06 7.22", "N -3.22 6.07 7.22", "W -3.03 -0.00 1.00 held", "N -7.56 7.56 1.14 held", "W -6.05 6.05 1.29 held", "W -4.54 7.56 2.96 held", "N -3.03 6.05 3.10 held", "W -4.54 4.54 3.25 held", "W -6.02 6.07 5.03", "W -6.08 3.01 5.19", "W -4.57 4.44 7.03", "W -7.56 4.71 7.03", "N -5.94 -0.03 7.24", "N -6.14 3.04 7.31", "W -3.03 6.05 1.00 held", "N -4.54 4.54 1.14 held", "W -3.03 3.03 1.29 held", "W -1.51 4.54 2.96 held", "N -6.05 3.03 3.10 held", "W -1.51 1.51 3.25 held", "W -3.00 3.02 5.13", "W -3.08 0.04 5.17", "W -1.52 1.43 7.15", "W -4.54 1.59 7.03", "N -5.89 6.08 7.04", "N -6.19 9.04 7.30", "S -1.93 1.64 9.57", "C -0.69 1.35 10.77", "C -1.01 1.75 12.09", "C -0.12 1.55 13.14", "C 1.12 0.95 12.90", "C 1.46 0.58 11.60", "C 0.57 0.76 10.54", "H -1.98 2.22 12.28", "H -0.40 1.86 14.15", "H 1.83 0.79 13.72", "H 2.43 0.12 11.41", "H 0.83 0.41 9.54", "S -7.51 6.02 9.23", "C -5.89 5.84 9.90", "C -5.19 6.95 10.41", "C -4.07 6.73 11.22", "C -3.60 5.43 11.46", "C -4.23 4.35 10.86", "C -5.37 4.54 10.06", "H -5.56 7.96 10.24", "H -3.55 7.59 11.65", "H -2.73 5.28 12.10", "H -3.86 3.33 11.01", "H -5.95 3.68 9.71"]}, "run_times": ["rev-vdW-DF2 relaxation of a molecule in VASP, with the learned potential PET-MAD-S choosing the steps (13 atoms): 258 s on 32 vCPUs (AMD EPYC).", "single points of a molecule in VASP, in rev-vdW-DF2, optB88-vdW, BEEF-vdW (13 atoms): 193 s on 32 vCPUs (AMD EPYC).", "single points of a molecule in VASP, in r²SCAN+rVV10 (13 atoms): 223 s on 32 vCPUs (AMD EPYC).", "rev-vdW-DF2 relaxation of a molecule in VASP, with the learned potential PET-MAD-S choosing the steps (2 atoms): 160 s on 8 vCPUs (AMD EPYC).", "single points of a molecule in VASP, in rev-vdW-DF2, optB88-vdW, BEEF-vdW (2 atoms): 206 s on 8 vCPUs (AMD EPYC).", "single points of a molecule in VASP, in r²SCAN+rVV10 (2 atoms): 183 s on 8 vCPUs (AMD EPYC).", "search over packings with the learned potential PET-MAD-S and D3, 2 runs (60 atoms): 241 to 315 s each on 32 vCPUs (AMD EPYC, Intel Xeon).", "rev-vdW-DF2 relaxation in VASP, with the learned potential PET-MAD-S choosing the steps, 3 runs (60 atoms): 1,698 to 2,483 s each on 32 vCPUs (AMD EPYC, Intel Xeon).", "rev-vdW-DF2 relaxation in VASP, with the learned potential PET-MAD-S choosing the steps, 2 runs (36 atoms): 3,275 to 3,461 s each on 16 vCPUs (AMD EPYC, Intel Xeon).", "single points in VASP, in rev-vdW-DF2, optB88-vdW, BEEF-vdW (60 atoms): 2,993 s on 32 vCPUs (AMD EPYC).", "single points in VASP, in r²SCAN+rVV10, 2 runs (36 to 60 atoms): 2,584 to 4,717 s each on 32 vCPUs (AMD EPYC, Intel Xeon).", "single points in VASP, in rev-vdW-DF2, with spin (60 atoms): 1,362 s on 32 vCPUs (Intel Xeon).", "single points in VASP, in rev-vdW-DF2, optB88-vdW, BEEF-vdW (36 atoms): 1,908 s on 16 vCPUs (Intel Xeon)."]}